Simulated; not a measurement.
{"material": "P4₂/mnm MoO₂(100) on Pm-3m Ca₃BiN(110)", "family": "metals on semiconductors and insulators", "design": {"substrate": "Ca3BiN", "film": "MoO2 P4_2/mnm", "fit": 1}, "method": "One abrupt interface between two stoichiometric slabs in vacuum, at 0 K, with the film strained to the substrate. Indices are on the axes of each space group's standard setting. Each crystal was relaxed beforehand in r²SCAN+rVV10 in VASP. The learned potential PET-MAD ranked its faces and endings, and with D3 chose the arrangement, and but for magnetic metals and some other magnets set the film's thinning and inner displacements and each slab's far face, which DFT holds as they are. r²SCAN+rVV10 in our DFT code (PAW, 480 eV, dipole correction) relaxed up to 6 Å on each side of the interface, and the same atoms of each slab alone, for up to three pairs of endings. The values are those of the pair with the highest work of separation less the cost of its two cuts, which is the potential's less what the bare slabs gain in DFT. Band edges are those of the unstrained bulk crystals in HSE06, plus any spin–orbit shift, lined up by the atoms' potentials in each slab's middle, and followed to the interface along any field there. The spin–orbit shifts of Ca₃BiN are HSE06's own, on that build. They're how far the whole zone's edges move, against the mean potential, when the coupling is turned on.", "check_against_measurements": {"summary": "The barriers were compared with published measurements on 249 pairs, whatever face was measured and with a pair's two barriers related by its measured gap, and were 0.45 eV off for electrons and 0.53 for holes (root mean square), with the largest misses on wide gaps. Their differences between two substrates under one metal beat predicting none, though for electrons only narrowly without the gaps of over 5 eV, but those between two metals on one substrate didn't: they were 0.44 eV off against 0.38, though 70% of those measured at 0.2 eV or more had the right sign. The works were compared with those of 62 pairs, mostly from liquid drops on ceramics or glass and then raised by 28% (the median by which the solid metals' calculated surface energies exceed their liquids' measured surface tensions), and were 0.76 J/m² too high on average, most of all on nitrides, SiC and diamond, and their differences were worse than predicting none (1.04 against 0.54 J/m²). The dipole is unchecked. Where two metals' barriers were calculated to differ by 0.65 eV or more, the measured difference was typically a third of that, so a ranking of metals is the calculation's, and may not hold in real contacts. The 25 electron barriers that were calculated at 0.6 eV or less, with 1.5 eV or more for holes, were 0.5 eV too low on average. About a fifth of the library was added after this comparison: most of its magnets, ordered alloys and semimetals, every crystal of over 24 atoms, and those with Pr, Nd or a noble gas. Eleven electron barriers with those metals, seven of them Cr's, were then 0.77 eV off, or 0.43 without Cr on BN, which was 2.2 eV too low. Three more were stopped unfinished.", "properties": {"electron barrier": {"bar": "missed, with an error in a change of substrate of 0.63 eV, against a bar of 0.40 and 1.31 for predicting no change", "least_change_taken_as_resolved": "0.65 eV"}, "hole barrier": {"bar": "missed, with an error in a change of substrate of 0.80 eV, against a bar of 0.40 and 1.71 for predicting no change", "least_change_taken_as_resolved": "0.8 eV"}}, "failed": {"a barrier's change between two metals on one substrate": "an error of 0.44 eV, against a bar of 0.40 and 0.38 for predicting no change", "work of separation": "an error in a change of 1.04 J/m², against a bar of 0.45 and 0.54 for predicting no change"}}, "known_limit": "Against measurements of liquid metals on crystals with a gap, this method's works of separation did worse than predicting no change. They are those of ideal, clean faces, and can be many times the measured ones, above all on diamond, SiC and nitrides.", "warnings": ["MoO₂ is taken to have no magnetic order, and so has no spin here, whether or not r²SCAN would give it a moment.", "Nothing tests how far the two crystals would react in time, or whether this interface could be grown. Other faces, endings or oxygen contents can give very different values."], "caution": "Some of these results are doubtful; see the notes after them.", "substrate": {"formula": "Ca3BiN", "space_group": "Pm-3m", "lattice_lengths_A": [4.877, 4.877, 4.877], "face": "(110)", "cells_in_the_ending": 1, "outer_planes_before_relaxing": "Ca, CaBiN at 1.7 Å (the cut goes through a plane of Ca₂, and leaves it partly filled, with Ca)", "on_the_relaxed_bare_face": "each element's outermost atom lies at a depth of 0.0 Å for Ca, 1.3 Å for Bi and 1.4 Å for N", "hse06_gap_eV": 0.6, "r2scan_rvv10_gap_without_spin_orbit_coupling_eV": 0.7, "spin_orbit_coupling_included": true, "bare_ionisation_energy_eV": 1.72, "bare_electron_affinity_eV": 1.12}, "film": {"formula": "MoO2", "space_group": "P4_2/mnm", "lattice_lengths_A": [4.912, 4.912, 2.706], "face": "(100)", "cells_in_the_ending": 1, "outer_planes_before_relaxing": "O, Mo at 1.1 Å, O at 2.1 Å, O at 2.5 Å", "on_the_relaxed_bare_face": "each element's outermost atom lies at a depth of 0.0 Å for O and 1.4 Å for Mo", "note": "The lattice lengths are the unstrained crystal's, and the bare levels the strained film's.", "bare_work_function_eV": 5.64}, "fit": "5 cells of MoO₂(100) on 2 of Ca₃BiN(110), with [010] along [001], in 67.3 Å² and 145 atoms; the film is strained by +2.0% and −0.7% in the plane and −0.8% along its normal", "values": {"electron_barrier_eV": null, "hole_barrier_eV": null, "work_of_separation_J_per_m2": 1.16, "shortest_distance_across_A": 2.27, "interface_dipole_eV": null}, "standard_errors": {"electron_barrier_eV": null, "hole_barrier_eV": null, "interface_dipole_eV": null}, "definitions": {"electron_barrier_eV": "The substrate's conduction edge less the Fermi level.", "hole_barrier_eV": "The Fermi level less the substrate's valence edge.", "work_of_separation_J_per_m2": "The energy to part the interface into two relaxed slabs, with the film still strained.", "shortest_distance_across_A": "The shortest distance between an atom of the substrate and one of the film.", "interface_dipole_eV": "How far joining raises the film's levels against the substrate's, from where a common vacuum level puts them.", "standard_errors": "Rough allowances for tied endings, a field in a slab, charge in r²SCAN's bands or a semimetal's gap on the k-mesh. They aren't statistical, and leave out the method's own error."}, "search": ["the learned potential PET-MAD, with D3's dispersion, relaxed 32 placings, and has a work of separation of 1.18 J/m² for this one", "Ca₃BiN ends, before relaxing and in one cell of its face, in Ca, CaBiN at 1.7 Å (the cut goes through a plane of Ca₂, and leaves it partly filled, with Ca)", "MoO₂ ends, before relaxing and in one cell of its face, in O, Mo at 1.1 Å, O at 2.1 Å, O at 2.5 Å"], "other_endings": [], "bonding": "shortest distance across 2.27 Å (O–Ca, the film's atom first); contacts within 1.17 times their covalent radii and 0.7 Å of both atoms' shortest: O–Ca 8.9 per nm² at 2.27–2.58 Å", "structure": {"cell_A": [[4.877, 0.0, 0.0], [0.0, 13.794, 0.0], [0.0, 0.0, 50.4]], "symbols": "Ca Ca Bi N Ca Ca Ca Bi N Ca Ca Ca Bi N Ca Ca Ca Bi N Ca Ca Ca Bi N Ca Ca Ca Bi N Ca Ca Ca Bi N Ca Ca Ca Bi N Ca Ca Ca Bi N Ca Ca Ca Bi N Ca Ca Ca Bi N Ca Ca Ca Bi N Ca Ca Ca Bi N Ca Ca Ca Bi N Ca O Mo O O Mo O O Mo O O Mo O O Mo O O Mo O O Mo O O Mo O O Mo O O Mo O O Mo O O Mo O O Mo O O Mo O O Mo O O Mo O O Mo O O Mo O O Mo O O Mo O O Mo O O Mo O O Mo O O Mo O O Mo O", "substrate_atoms": 70, "positions_from_the_learned_potential_A": [[2.44, 5.34, 6.61], [0.0, 3.28, 7.93], [4.87, 13.71, 7.96], [2.43, 3.6, 7.97], [2.44, 1.62, 9.49], [2.44, 5.09, 9.8], [0.0, 0.01, 11.38], [4.87, 3.4, 11.4], [2.44, 0.01, 11.4], [2.44, 5.17, 13.09], [2.44, 1.72, 13.09], [0.0, 3.45, 14.81], [0.0, 0.0, 14.81], [2.44, 3.45, 14.81], [2.44, 1.72, 16.54], [2.44, 5.17, 16.54], [0.0, 0.0, 18.26], [0.0, 3.45, 18.26], [2.44, 0.0, 18.26], [2.44, 5.17, 19.99], [2.44, 1.72, 19.99], [0.0, 3.45, 21.71], [0.0, 0.0, 21.71], [2.44, 3.45, 21.71], [2.44, 1.72, 23.44], [2.44, 5.17, 23.44], [4.87, 0.04, 25.12], [4.87, 3.42, 25.09], [2.44, 0.0, 25.05], [2.44, 5.06, 26.87], [2.42, 1.72, 27.1], [4.8, 3.1, 29.27], [0.02, 13.65, 28.29], [2.4, 3.57, 28.67], [2.57, 5.41, 30.16], [2.44, 12.23, 6.61], [0.0, 10.18, 7.93], [4.87, 6.81, 7.96], [2.43, 10.5, 7.97], [2.44, 8.52, 9.49], [2.44, 11.99, 9.8], [0.0, 6.91, 11.38], [4.87, 10.29, 11.4], [2.44, 6.9, 11.4], [2.44, 12.07, 13.09], [2.44, 8.62, 13.09], [0.0, 10.35, 14.81], [0.0, 6.9, 14.81], [2.44, 10.35, 14.81], [2.44, 8.62, 16.54], [2.44, 12.07, 16.54], [0.0, 6.9, 18.26], [0.0, 10.35, 18.26], [2.44, 6.9, 18.26], [2.44, 12.07, 19.99], [2.44, 8.62, 19.99], [0.0, 10.35, 21.71], [0.0, 6.9, 21.71], [2.44, 10.35, 21.71], [2.44, 8.62, 23.44], [2.44, 12.07, 23.44], [0.0, 6.9, 25.16], [4.87, 10.3, 25.07], [2.44, 6.89, 25.09], [2.43, 11.96, 26.74], [2.44, 8.57, 27.06], [4.85, 10.07, 28.97], [0.05, 6.81, 28.42], [2.4, 10.49, 28.54], [2.5, 12.31, 29.93], [4.57, 9.83, 43.79], [4.37, 8.45, 42.48], [3.21, 9.84, 41.64], [0.86, 8.45, 41.23], [1.9, 9.83, 40.08], [2.97, 8.45, 39.09], [0.52, 9.84, 38.75], [4.36, 8.46, 37.67], [3.32, 9.83, 36.62], [0.82, 8.43, 36.31], [1.93, 9.71, 35.27], [2.99, 8.49, 34.07], [0.61, 9.82, 33.78], [4.32, 8.56, 32.76], [4.38, 9.94, 31.36], [4.57, 12.59, 43.79], [4.37, 11.21, 42.48], [3.21, 12.59, 41.64], [0.86, 11.21, 41.23], [1.9, 12.59, 40.08], [2.97, 11.21, 39.09], [0.52, 12.59, 38.75], [4.36, 11.21, 37.67], [3.3, 12.6, 36.58], [0.9, 11.23, 36.23], [1.91, 12.67, 35.26], [2.91, 11.17, 34.16], [0.52, 12.63, 33.72], [4.29, 11.13, 32.93], [3.81, 12.62, 31.72], [4.57, 1.56, 43.79], [4.37, 0.18, 42.48], [3.21, 1.56, 41.64], [0.86, 0.18, 41.23], [1.9, 1.56, 40.08], [2.97, 0.18, 39.09], [0.52, 1.56, 38.75], [4.36, 0.18, 37.67], [3.32, 1.56, 36.65], [0.85, 0.17, 36.28], [1.95, 1.6, 35.28], [2.97, 0.25, 34.11], [0.63, 1.6, 33.78], [4.32, 0.39, 32.86], [4.37, 1.6, 31.37], [4.57, 4.32, 43.79], [4.37, 2.94, 42.48], [3.21, 4.32, 41.64], [0.86, 2.94, 41.23], [1.9, 4.31, 40.08], [2.97, 2.94, 39.09], [0.52, 4.32, 38.75], [4.36, 2.94, 37.67], [3.31, 4.31, 36.63], [0.84, 2.93, 36.32], [1.95, 4.19, 35.3], [3.03, 2.92, 34.18], [0.68, 4.3, 33.74], [4.39, 2.96, 32.83], [4.38, 4.38, 31.34], [4.57, 7.08, 43.79], [4.37, 5.7, 42.48], [3.21, 7.08, 41.64], [0.86, 5.7, 41.23], [1.9, 7.07, 40.08], [2.97, 5.69, 39.09], [0.52, 7.08, 38.75], [4.36, 5.7, 37.67], [3.3, 7.09, 36.61], [0.91, 5.71, 36.2], [1.91, 7.2, 35.23], [2.94, 5.65, 34.22], [0.51, 7.11, 33.68], [4.27, 5.55, 32.94], [3.67, 6.99, 31.73]], "relaxed_positions_A": [[2.44, 5.34, 6.61], [0.0, 3.28, 7.93], [4.87, 13.71, 7.96], [2.43, 3.6, 7.97], [2.44, 1.62, 9.49], [2.44, 5.09, 9.8], [0.0, 0.01, 11.38], [4.87, 3.4, 11.4], [2.44, 0.01, 11.4], [2.44, 5.17, 13.09], [2.44, 1.72, 13.09], [0.0, 3.45, 14.81], [0.0, 0.0, 14.81], [2.44, 3.45, 14.81], [2.44, 1.72, 16.54], [2.44, 5.17, 16.54], [0.0, 0.0, 18.26], [0.0, 3.45, 18.26], [2.44, 0.0, 18.26], [2.44, 5.17, 19.99], [2.44, 1.72, 19.99], [0.0, 3.45, 21.71], [0.0, 0.0, 21.71], [2.44, 3.45, 21.71], [2.44, 1.72, 23.44], [2.44, 5.17, 23.44], [4.87, 0.03, 25.15], [4.87, 3.43, 25.11], [2.43, -0.01, 25.08], [2.45, 5.06, 26.87], [2.41, 1.72, 27.12], [4.78, 3.09, 29.32], [-0.0, 13.66, 28.34], [2.42, 3.57, 28.7], [2.61, 5.47, 30.13], [2.44, 12.23, 6.61], [0.0, 10.18, 7.93], [4.87, 6.81, 7.96], [2.43, 10.5, 7.97], [2.44, 8.52, 9.49], [2.44, 11.99, 9.8], [0.0, 6.91, 11.38], [4.87, 10.29, 11.4], [2.44, 6.9, 11.4], [2.44, 12.07, 13.09], [2.44, 8.62, 13.09], [0.0, 10.35, 14.81], [0.0, 6.9, 14.81], [2.44, 10.35, 14.81], [2.44, 8.62, 16.54], [2.44, 12.07, 16.54], [0.0, 6.9, 18.26], [0.0, 10.35, 18.26], [2.44, 6.9, 18.26], [2.44, 12.07, 19.99], [2.44, 8.62, 19.99], [0.0, 10.35, 21.71], [0.0, 6.9, 21.71], [2.44, 10.35, 21.71], [2.44, 8.62, 23.44], [2.44, 12.07, 23.44], [0.01, 6.89, 25.16], [4.87, 10.32, 25.1], [2.45, 6.89, 25.1], [2.42, 11.99, 26.78], [2.43, 8.59, 27.05], [4.8, 10.1, 29.02], [0.08, 6.8, 28.38], [2.39, 10.49, 28.58], [2.44, 12.3, 30.01], [4.69, 9.84, 43.73], [4.5, 8.46, 42.43], [3.34, 9.84, 41.58], [0.98, 8.46, 41.17], [2.02, 9.84, 40.02], [3.1, 8.46, 39.03], [0.65, 9.84, 38.7], [4.48, 8.46, 37.62], [3.39, 9.83, 36.58], [0.92, 8.46, 36.21], [2.06, 9.73, 35.2], [3.23, 8.48, 34.08], [0.87, 9.82, 33.52], [4.49, 8.46, 32.75], [4.35, 9.89, 31.38], [4.69, 12.6, 43.73], [4.5, 11.22, 42.43], [3.34, 12.6, 41.58], [0.98, 11.22, 41.17], [2.02, 12.6, 40.02], [3.1, 11.22, 39.03], [0.65, 12.6, 38.7], [4.48, 11.22, 37.62], [3.4, 12.6, 36.55], [0.98, 11.21, 36.15], [2.07, 12.65, 35.2], [3.13, 11.2, 34.11], [0.83, 12.61, 33.55], [4.48, 11.19, 32.87], [4.14, 12.56, 31.5], [4.69, 1.56, 43.73], [4.5, 0.18, 42.43], [3.34, 1.57, 41.58], [0.98, 0.18, 41.17], [2.02, 1.56, 40.02], [3.1, 0.18, 39.03], [0.65, 1.56, 38.7], [4.48, 0.19, 37.62], [3.4, 1.57, 36.59], [0.96, 0.2, 36.18], [2.07, 1.63, 35.2], [3.16, 0.22, 34.06], [0.83, 1.59, 33.6], [4.5, 0.23, 32.8], [4.37, 1.62, 31.4], [4.69, 4.32, 43.73], [4.5, 2.94, 42.43], [3.34, 4.32, 41.58], [0.98, 2.94, 41.17], [2.02, 4.32, 40.02], [3.1, 2.94, 39.03], [0.65, 4.32, 38.7], [4.48, 2.94, 37.62], [3.39, 4.31, 36.58], [0.92, 2.94, 36.21], [2.07, 4.19, 35.21], [3.21, 2.93, 34.08], [0.91, 4.31, 33.5], [4.52, 2.95, 32.8], [4.29, 4.37, 31.39], [4.69, 7.08, 43.73], [4.5, 5.7, 42.43], [3.34, 7.08, 41.58], [0.98, 5.7, 41.17], [2.02, 7.08, 40.02], [3.1, 5.7, 39.03], [0.65, 7.08, 38.7], [4.48, 5.7, 37.62], [3.4, 7.1, 36.58], [0.99, 5.7, 36.12], [2.07, 7.21, 35.19], [3.13, 5.69, 34.17], [0.82, 7.1, 33.53], [4.46, 5.7, 32.89], [3.88, 7.01, 31.55]], "largest_force_eV_per_A": 0.075}, "notes_on_the_results": {"warnings": ["Ca₃BiN's bare levels, and so the dipole, are those of its partly filled plane, and may be far from a real surface's. So may the line-up, where the crystals hardly bond.", "The Fermi level has reached r²SCAN's own valence band, whose carriers hold it back, so the barriers are less sure. The edges are read just behind the relaxed atoms.", "The comparison with measurements had no search of the whole zone, and took every spin–orbit shift from r²SCAN, so it doesn't test how the edges of Ca₃BiN are found here."], "why_null": "Values of electron_barrier_eV, hole_barrier_eV and interface_dipole_eV that aren't known to be sound are left out."}, "run_times": ["structure search with the learned potential PET-MAD and D3 (145 atoms): 247 s on 16 vCPUs (Intel Xeon).", "r²SCAN+rVV10 potentials and edges of a bulk crystal in our DFT code (5 atoms): 5 s on 16 vCPUs (AMD EPYC).", "HSE06 band edges of a bulk crystal in our DFT code (5 atoms): 7 s on 16 vCPUs (AMD EPYC).", "r²SCAN+rVV10 relaxation of a slab in our DFT code, 4 runs (70 to 145 atoms): 82 to 1,824 s each on 16 vCPUs (AMD EPYC, Intel Xeon).", "r²SCAN+rVV10 single point of a slab in our DFT code, 3 runs (70 to 145 atoms): 110 to 460 s each on 16 vCPUs (Intel Xeon).", "HSE06 band edges of Ca₃BiN, at listed points and over the zone, in our DFT code (5 atoms): 8 s on 16 vCPUs (AMD EPYC).", "HSE06 band edges of Ca₃BiN over the zone, without and with spin–orbit coupling, each started from r²SCAN, in our DFT code (5 atoms): 58 s on 16 vCPUs (Intel Xeon)."]}